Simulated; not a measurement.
{"series": "Adsorption of the compounds MH3 on amorphous HfO₂ with 6.7 OH per nm²", "what_changes": "the central atom M", "about": "These values are gathered from the members' own records, and the series may have further members that aren't given here. A pair of members is compared in the methods that have both. The methods disagree on it if two put it in opposite orders, each by more than any stated margin, and it's otherwise too close to tell if one is within that margin. Signs are counted likewise. A percentage is null where the mean size is within the margin. Agreement between methods doesn't show that they're right.", "quantities": [{"quantity": "adsorption energy, in eV", "methods_and_checks": ["Plane-wave PAW DFT, with one adsorbate in a periodic slab's cell. A learned potential proposed the poses, r²SCAN+rVV10 relaxed the best, and the other functionals took its lowest structure, which they relaxed again on metals and left as it was elsewhere, so another form may be lower in them. Each value is for the lowest structure found in which the adsorbate stays whole, counted from the clean slab and the free adsorbate, and is negative for binding. A member that reacted in every start, or in effect in its lowest structure, is missing. Reactions weren't searched for and no barrier was calculated, so a member with no remark on a lower product may be only metastable too. Members can also differ in their cell, as each one's coverage shows, and unlike surfaces in their slab's thickness and in how fully they're ended."], "members": [{"member": "BH3", "note": "0.8 per nm²; B bonded to the surface's O at 1.51 Å, reaching below the outermost atoms; counted from the monomer, though its vapour can be largely dimers; its class is unchecked against measurements", "r²SCAN+rVV10": -1.96, "rev-vdW-DF2": -1.76, "RPBE-D3": -1.6, "HSE06-D3": -2.02, "ωB97M-V": -1.84}, {"member": "PH3", "note": "0.8 per nm²; P bonded to the surface's Hf at 2.98 Å, reaching below the outermost atoms; its class is unchecked against measurements", "r²SCAN+rVV10": -0.59, "rev-vdW-DF2": -0.5, "RPBE-D3": -0.53, "HSE06-D3": -0.7, "ωB97M-V": -0.61}, {"member": "AsH3", "note": "0.8 per nm²; As bonded to the surface's Hf at 3.15 Å, reaching below the outermost atoms; its class is unchecked against measurements", "r²SCAN+rVV10": -0.53, "rev-vdW-DF2": -0.43, "RPBE-D3": -0.52, "HSE06-D3": -0.68, "ωB97M-V": -0.59}], "agreement": {"margin": 0.05, "all methods": {"on_each_member's_sign": {"agree": 3, "disagree": 0}, "on_each_pair's_order": {"agree": 2, "disagree": 0, "too_close_to_tell": 1}}, "rev-vdW-DF2 against r²SCAN+rVV10": {"on_each_member's_sign": {"agree": 3, "disagree": 0}, "on_each_pair's_order": {"agree": 3, "disagree": 0}, "mean_difference": 0.13, "mean_absolute_difference_as_percent_of_the_mean_size": 12.7, "mean_absolute_difference_in_changes_between_members_as_percent_of_their_mean_size": 7.7}, "RPBE-D3 against r²SCAN+rVV10": {"on_each_member's_sign": {"agree": 3, "disagree": 0}, "on_each_pair's_order": {"agree": 2, "disagree": 0, "too_close_to_tell": 1}, "mean_difference": 0.143, "mean_absolute_difference_as_percent_of_the_mean_size": 14.0, "mean_absolute_difference_in_changes_between_members_as_percent_of_their_mean_size": 24.5}, "HSE06-D3 against r²SCAN+rVV10": {"on_each_member's_sign": {"agree": 3, "disagree": 0}, "on_each_pair's_order": {"agree": 2, "disagree": 0, "too_close_to_tell": 1}, "mean_difference": -0.107, "mean_absolute_difference_as_percent_of_the_mean_size": 10.4, "mean_absolute_difference_in_changes_between_members_as_percent_of_their_mean_size": 6.3}, "ωB97M-V against r²SCAN+rVV10": {"on_each_member's_sign": {"agree": 3, "disagree": 0}, "on_each_pair's_order": {"agree": 2, "disagree": 0, "too_close_to_tell": 1}, "mean_difference": 0.0133, "mean_absolute_difference_as_percent_of_the_mean_size": 6.5, "mean_absolute_difference_in_changes_between_members_as_percent_of_their_mean_size": 12.6}}}]}